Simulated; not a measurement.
{"material": "F-43m InP(110) on P-4m2 AlGaAs₂(100) [zincblende (110)]", "family": "junctions of semiconductors and insulators", "design": {"substrate": "AlGaAs2", "film": "InP", "fit": 1}, "method": "One abrupt interface between two stoichiometric slabs in vacuum, at 0 K, with the film strained to the substrate. Indices are on the axes of each space group's standard setting. Each crystal was relaxed beforehand in r²SCAN+rVV10 in VASP. The learned potential PET-MAD ranked its faces and endings, and with D3 chose the arrangement, and but for magnetic metals and some other magnets set the film's thinning and inner displacements and each slab's far face, which DFT holds as they are. r²SCAN+rVV10 in our DFT code (PAW, 480 eV, dipole correction) relaxed up to 6 Å on each side of the interface, and the same atoms of each slab alone, for up to three pairs of endings. The values are those of the pair with the highest work of separation less the cost of its two cuts, which is the potential's less what the bare slabs gain in DFT. Band edges are those of the unstrained bulk crystals in HSE06, plus any spin–orbit shift from r²SCAN in VASP, lined up by the atoms' potentials in each slab's middle, and followed to the interface along any field there.", "check_against_measurements": {"summary": "The valence offsets were compared with published measurements on 103 pairs, whatever face was measured, and the conduction offsets on 40, many of them derived from measured gaps. They were 0.91 and 0.93 eV off (root mean square). Half of the valence offsets were within 0.38 eV, but 19 missed by over 1 eV, and the worst by 3.9 eV. Sorted afterwards, those with a face that is said to be made neutral by a partly filled plane, or with a warning of a field, did no better than predicting no change, and those with a gap of over 6 eV were about 1.2 eV off. The work and the dipole are unchecked. About a fifth of the library was added after this comparison: most of its magnets, ordered alloys and semimetals, every crystal of over 24 atoms, and those with Pr, Nd or a noble gas.", "properties": {"valence offset": {"bar": "missed, with a mean error in a change of 0.92 eV, against a bar of 0.35 and 1.76 for predicting no change", "least_change_taken_as_resolved": "0.95 eV"}, "conduction offset": {"bar": "missed, with a mean error in a change of 0.70 eV, against a bar of 0.35 and 1.42 for predicting no change", "least_change_taken_as_resolved": "0.95 eV"}}}, "known_limit": "Our DFT code often warns that a k-mesh, which is shifted off Γ, lacks the crystal's symmetry. For 107 bulk crystals with that warning, the HSE06 gaps were within 0.1 eV of VASP's. Its effect on the slabs is untested.", "warnings": ["Under this face, AlGaAs₂'s ordered cell has planes with unlike shares of Ga and Al, where a random alloy's are alike. So its bare levels and the values belong to this ordering and ending, and needn't be the alloy's.", "AlGaAs₂ is a small ordered cell, which stands for a crystal whose mixed atoms are usually disordered. Its gap and band edges may differ from a random one's by a few tenths of an eV.", "Nothing tests how far the two crystals would react in time, or whether this interface could be grown. Other faces, endings or oxygen contents can give very different values."], "substrate": {"formula": "AlGaAs2", "space_group": "P-4m2", "lattice_lengths_A": [3.996, 3.996, 5.672], "face": "(100)", "cells_in_the_ending": 1, "outer_planes_before_relaxing": "AlAs, GaAs at 2.0 Å", "on_the_relaxed_bare_face": "each element's outermost atom lies at a depth of 0.0 Å for As, 0.7 Å for Al and 2.2 Å for Ga", "hse06_gap_eV": 1.75, "r2scan_rvv10_gap_without_spin_orbit_coupling_eV": 1.46, "spin_orbit_coupling_included": true, "bare_ionisation_energy_eV": 5.42, "bare_electron_affinity_eV": 3.67}, "film": {"formula": "InP", "space_group": "F-43m", "lattice_lengths_A": [5.886, 5.886, 5.886], "face": "(110)", "cells_in_the_ending": 1, "outer_planes_before_relaxing": "InP, InP at 2.1 Å", "on_the_relaxed_bare_face": "each element's outermost atom lies at a depth of 0.0 Å for P and 0.7 Å for In", "note": "The lattice lengths are the unstrained crystal's, and the bare levels the strained film's.", "hse06_gap_eV": 1.38, "r2scan_rvv10_gap_without_spin_orbit_coupling_eV": 1.06, "spin_orbit_coupling_included": true, "bare_ionisation_energy_eV": 5.51, "bare_electron_affinity_eV": 4.12}, "fit": "1 cell of InP(110) on 1 of AlGaAs₂(100), with [1-10] along [010], in 22.7 Å² and 46 atoms; the film is strained by −3.6% and −4.0% in the plane and +3.1% along its normal", "values": {"valence_offset_eV": -0.16, "conduction_offset_eV": -0.52, "work_of_separation_J_per_m2": 1.93, "shortest_distance_across_A": 2.35, "interface_dipole_eV": -0.06, "alignment": "staggered (type II), with the lower conduction edge in InP and the higher valence edge in AlGaAs₂"}, "standard_errors": {}, "definitions": {"valence_offset_eV": "The film's valence edge less the substrate's.", "conduction_offset_eV": "The film's conduction edge less the substrate's.", "work_of_separation_J_per_m2": "The energy to part the interface into two relaxed slabs, with the film still strained.", "shortest_distance_across_A": "The shortest distance between an atom of the substrate and one of the film.", "interface_dipole_eV": "How far joining raises the film's levels against the substrate's, from where a common vacuum level puts them."}, "search": ["the learned potential PET-MAD, with D3's dispersion, relaxed 32 placings of 2 pairs of endings, and has a work of separation of 1.91 J/m² for this one", "AlGaAs₂ ends, before relaxing and in one cell of its face, in AlAs, GaAs at 2.0 Å", "InP ends, before relaxing and in one cell of its face, in InP, InP at 2.1 Å", "AlGaAs₂'s indices are on its ordered cell's axes, and its (100) is the (110) face of its parent zincblende"], "other_endings": ["in the same DFT with AlGaAs₂ ending in GaAs, AlAs at 2.0 Å, which ranks 0.21 J/m² behind: valence offset −0.12 eV, conduction offset −0.49 eV, dipole −0.12 eV and work of separation 1.72 J/m², with a bare ionisation energy of 5.51 eV for AlGaAs₂ and P–Ga nearest across (its joined cell's furthest atom, of As, moved 0.05 Å)"], "bonding": "shortest distance across 2.35 Å (P–Al, the film's atom first); contacts within 1.17 times their covalent radii and 0.7 Å of both atoms' shortest: P–Al 4.4 per nm² at 2.35 Å, In–As 4.4 per nm² at 2.61 Å", "structure": {"cell_A": [[3.996, 0.0, 0.0], [0.0, 5.672, 0.0], [0.0, 0.0, 60.48]], "symbols": "Ga As Al As Ga As Al As Ga As Al As Ga As Al As Ga As Al As Ga As Al As In P In P In P In P In P In P In P In P In P In P In P", "substrate_atoms": 24, "positions_from_the_learned_potential_A": [[3.99, 5.25, 7.96], [1.99, 4.08, 7.27], [2.0, 2.85, 9.4], [3.99, 1.43, 9.52], [0.0, 5.65, 11.52], [2.0, 4.22, 11.48], [2.0, 2.84, 13.5], [0.0, 1.42, 13.5], [0.0, 0.0, 15.49], [2.0, 4.25, 15.49], [2.0, 2.84, 17.49], [0.0, 1.42, 17.49], [0.0, 0.0, 19.49], [2.0, 4.25, 19.49], [2.0, 2.84, 21.49], [0.0, 1.42, 21.49], [0.0, 0.0, 23.49], [2.0, 4.25, 23.49], [2.0, 2.84, 25.49], [3.99, 1.43, 25.47], [0.0, 5.67, 27.45], [2.0, 4.25, 27.49], [2.0, 2.82, 29.47], [3.99, 1.44, 29.42], [3.99, 5.13, 52.53], [2.0, 3.84, 53.21], [2.0, 2.71, 50.89], [0.0, 1.21, 50.77], [4.0, 5.52, 48.63], [2.0, 4.02, 48.69], [1.99, 2.71, 46.52], [3.99, 1.22, 46.52], [3.99, 5.55, 44.37], [2.0, 4.05, 44.37], [1.99, 2.71, 42.23], [3.99, 1.22, 42.23], [3.99, 5.55, 40.08], [2.0, 4.05, 40.08], [1.99, 2.71, 37.94], [3.99, 1.22, 37.94], [3.99, 5.55, 35.8], [2.0, 4.05, 35.79], [2.0, 2.71, 33.64], [3.99, 1.21, 33.67], [4.0, 5.56, 31.52], [2.0, 4.04, 31.48]], "relaxed_positions_A": [[3.99, 5.25, 7.96], [1.99, 4.08, 7.27], [2.0, 2.85, 9.4], [3.99, 1.43, 9.52], [0.0, 5.65, 11.52], [2.0, 4.22, 11.48], [2.0, 2.84, 13.5], [0.0, 1.42, 13.5], [0.0, 0.0, 15.49], [2.0, 4.25, 15.49], [2.0, 2.84, 17.49], [0.0, 1.42, 17.49], [0.0, 0.0, 19.49], [2.0, 4.25, 19.49], [2.0, 2.84, 21.49], [0.0, 1.42, 21.49], [0.0, 0.0, 23.49], [2.0, 4.25, 23.49], [2.0, 2.84, 25.49], [4.0, 1.42, 25.47], [-0.0, 5.66, 27.45], [2.0, 4.25, 27.5], [2.0, 2.82, 29.49], [4.0, 1.43, 29.42], [3.99, 5.13, 52.56], [2.0, 3.84, 53.24], [2.0, 2.71, 50.92], [0.0, 1.21, 50.79], [4.0, 5.52, 48.65], [2.0, 4.02, 48.72], [1.99, 2.71, 46.55], [3.99, 1.22, 46.55], [3.99, 5.55, 44.4], [2.0, 4.05, 44.4], [1.99, 2.71, 42.26], [3.99, 1.22, 42.26], [3.99, 5.55, 40.11], [2.0, 4.05, 40.11], [1.99, 2.71, 37.96], [3.99, 1.22, 37.96], [3.99, 5.55, 35.82], [2.0, 4.05, 35.81], [2.0, 2.72, 33.66], [3.99, 1.21, 33.68], [3.99, 5.57, 31.53], [2.0, 4.05, 31.5]], "largest_force_eV_per_A": 0.018}, "run_times": ["structure search with the learned potential PET-MAD and D3 (46 atoms): 94 s on 16 vCPUs (Intel Xeon).", "r²SCAN+rVV10 potentials and edges of a bulk crystal in our DFT code, 2 runs (2 to 4 atoms): 7 to 13 s each on 16 vCPUs (Intel Xeon).", "HSE06 band edges of a bulk crystal in our DFT code, 2 runs (2 to 4 atoms): 9 to 19 s each on 16 vCPUs (AMD EPYC, Intel Xeon).", "r²SCAN+rVV10 relaxation of a slab in our DFT code, 5 runs (22 to 46 atoms): 33 to 155 s each on 16 vCPUs (AMD EPYC, Intel Xeon).", "r²SCAN+rVV10 single point of a slab in our DFT code, 5 runs (22 to 46 atoms): 19 to 54 s each on 16 vCPUs (AMD EPYC, Intel Xeon)."]}